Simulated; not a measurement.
{"formula": "Ra2AcNbO6", "space_group": "C2/m", "property": "Bader charges", "method": {"name": "r²SCAN, with Bader's analysis of the density", "program": "our DFT code", "known_error": "In our tests on over 100 crystals, our DFT code's and VASP's mean charges of an element differed by 0.01 e in the median, and by about 0.3 e at most, in perchlorates, where our DFT code's match a calculation with all the electrons."}, "notes": ["A Bader charge is not an oxidation state: in a salt it's usually smaller, and in an alloy it also counts how the atoms share the space.", "Our own script averages the atoms' charges, and gives any maximum of the density on a bond between two like atoms of a non-metal or metalloid to those atoms.", "The values leave out spin–orbit coupling.", "The remaining notes are on the crystal's structure and ground state.", "Nearly all the compounds of Ra from which the hull is built are copies of like elements' compounds, so a missing competing phase is likelier than usual.", "In a wide-gap oxide of Ti, V, Nb, Ta, Mo or W, the gap in r²SCAN is typically 0 to 15% below the measured edge of absorption, by our tests.", "With spin–orbit coupling a gap in r²SCAN is usually too narrow, so it needn't be nearer the real one than the gap without."], "structure": {"cell": {"a": 10.788, "b": 6.233, "c": 6.314, "beta": 125.14}, "sites": [["Ra", "4i", 0.2476, 0, 0.7422], ["Ac", "2a", 0, 0, 0], ["Nb", "2d", 0, 0.5, 0.5], ["O", "4i", 0.2772, 0, 0.2151], ["O", "8j", 0.0344, 0.2726, 0.3131]], "relaxed_in": "r²SCAN", "starting_structure": "a guess, made by putting other elements into another crystal's structure, with its cell estimated from like compounds, by learned potentials and a fit to DFT's volumes"}, "values": {"mean_charges_e": {"Ra": 1.61, "Ac": 2.21, "Nb": 2.87, "O": -1.39}, "mean_basin_volumes_Å3": {"Ra": 27.2, "Ac": 20.6, "Nb": 8.9, "O": 14.9}}, "ground_state": {"method": "r²SCAN", "program": "our DFT code", "energy_above_hull_meV_per_atom": 0, "magnetic_order": "none"}, "run_times": {"this_property": ["Our DFT code, r²SCAN single point with Bader charges (10 atoms, 6×6×6 k-mesh): 21 s on 4 vCPUs (AMD EPYC)."]}}